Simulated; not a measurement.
{"material": "Im-3m Cs(111) on R-3c Fe₂O₃(0001)", "family": "metals on semiconductors and insulators", "design": {"substrate": "Fe2O3", "film": "Cs", "fit": 1}, "method": "One abrupt interface between two stoichiometric slabs in vacuum, at 0 K, with the film strained to the substrate. Indices are on the axes of each space group's standard setting. Each crystal was relaxed beforehand in r²SCAN+rVV10 in VASP. The learned potential PET-MAD ranked its faces and endings, and with D3 chose the arrangement, and but for magnetic metals and some other magnets set the film's thinning and inner displacements and each slab's far face, which DFT holds as they are. r²SCAN+rVV10 in our DFT code (PAW, 480 eV, dipole correction) relaxed up to 6 Å on each side of the interface, and the same atoms of each slab alone, for up to three pairs of endings. The values are those of the pair with the highest work of separation less the cost of its two cuts, which is the potential's less what the bare slabs gain in DFT. Band edges are those of the unstrained bulk crystals in HSE06, plus any spin–orbit shift from r²SCAN in VASP, lined up by the atoms' potentials in each slab's middle, and followed to the interface along any field there.", "check_against_measurements": {"summary": "The barriers were compared with published measurements on 249 pairs, whatever face was measured and with a pair's two barriers related by its measured gap, and were 0.45 eV off for electrons and 0.53 for holes (root mean square), with the largest misses on wide gaps. Their differences between two substrates under one metal beat predicting none, though for electrons only narrowly without the gaps of over 5 eV, but those between two metals on one substrate didn't: they were 0.44 eV off against 0.38, though 70% of those measured at 0.2 eV or more had the right sign. The works were compared with those of 62 pairs, mostly from liquid drops on ceramics or glass and then raised by 28% (the median by which the solid metals' calculated surface energies exceed their liquids' measured surface tensions), and were 0.76 J/m² too high on average, most of all on nitrides, SiC and diamond, and their differences were worse than predicting none (1.04 against 0.54 J/m²). The dipole is unchecked. Where two metals' barriers were calculated to differ by 0.65 eV or more, the measured difference was typically a third of that, so a ranking of metals is the calculation's, and may not hold in real contacts. The 25 electron barriers that were calculated at 0.6 eV or less, with 1.5 eV or more for holes, were 0.5 eV too low on average. About a fifth of the library was added after this comparison: most of its magnets, ordered alloys and semimetals, every crystal of over 24 atoms, and those with Pr, Nd or a noble gas. Eleven electron barriers with those metals, seven of them Cr's, were then 0.77 eV off, or 0.43 without Cr on BN, which was 2.2 eV too low. Three more were stopped unfinished.", "properties": {"electron barrier": {"bar": "missed, with an error in a change of substrate of 0.63 eV, against a bar of 0.40 and 1.31 for predicting no change", "least_change_taken_as_resolved": "0.65 eV"}, "hole barrier": {"bar": "missed, with an error in a change of substrate of 0.80 eV, against a bar of 0.40 and 1.71 for predicting no change", "least_change_taken_as_resolved": "0.8 eV"}}, "failed": {"a barrier's change between two metals on one substrate": "an error of 0.44 eV, against a bar of 0.40 and 0.38 for predicting no change", "work of separation": "an error in a change of 1.04 J/m², against a bar of 0.45 and 0.54 for predicting no change"}}, "known_limit": "Against measurements of liquid metals on crystals with a gap, this method's works of separation did worse than predicting no change. They are those of ideal, clean faces, and can be many times the measured ones, above all on diamond, SiC and nitrides. Our DFT code often warns that a k-mesh, which is shifted off Γ, lacks the crystal's symmetry. For 107 bulk crystals with that warning, the HSE06 gaps were within 0.1 eV of VASP's. Its effect on the slabs is untested.", "warnings": ["HSE06 can miss a magnet's gap by over 1 eV. It makes those of iron(III)'s and chromium(III)'s oxides too wide, and those of manganese(II)'s compounds too narrow.", "Nothing tests how far the two crystals would react in time, or whether this interface could be grown. Other faces, endings or oxygen contents can give very different values."], "caution": "Some of these results are doubtful; see the notes after them.", "substrate": {"formula": "Fe2O3", "space_group": "R-3c", "lattice_lengths_A": [4.993, 4.993, 13.698], "face": "(0001)", "cells_in_the_ending": 1, "outer_planes_before_relaxing": "Fe, O₃ at 0.8 Å, Fe at 1.7 Å, Fe at 2.3 Å", "on_the_relaxed_bare_face": "each element's outermost atom lies at a depth of 0.0 Å for Fe and 0.3 Å for O", "space_group_note": "The group is that without the spins. The cell was relaxed in a magnetic order of lower symmetry.", "hse06_gap_eV": 3.44, "r2scan_rvv10_gap_without_spin_orbit_coupling_eV": 1.54, "spin_orbit_coupling_included": false, "bare_ionisation_energy_eV": 5.93, "bare_electron_affinity_eV": 2.49}, "film": {"formula": "Cs", "space_group": "Im-3m", "lattice_lengths_A": [6.161, 6.161, 6.161], "face": "(111)", "cells_in_the_ending": 1, "outer_planes_before_relaxing": "Cs, Cs at 1.8 Å", "note": "The lattice lengths are the unstrained crystal's, and the bare levels the strained film's.", "bare_work_function_eV": 2.02}, "fit": "1 cell of Cs(111) on 3 of Fe₂O₃(0001), with [01-1] along [10-10], in 64.8 Å² and 157 atoms; the film is strained by −0.8% and −0.8% in the plane and +0.8% along its normal", "values": {"electron_barrier_eV": 1.15, "hole_barrier_eV": 2.29, "work_of_separation_J_per_m2": 1.68, "shortest_distance_across_A": 2.67, "interface_dipole_eV": -1.62}, "standard_errors": {}, "definitions": {"electron_barrier_eV": "The substrate's conduction edge less the Fermi level.", "hole_barrier_eV": "The Fermi level less the substrate's valence edge.", "work_of_separation_J_per_m2": "The energy to part the interface into two relaxed slabs, with the film still strained.", "shortest_distance_across_A": "The shortest distance between an atom of the substrate and one of the film.", "interface_dipole_eV": "How far joining raises the film's levels against the substrate's, from where a common vacuum level puts them."}, "search": ["the learned potential PET-MAD, with D3's dispersion, relaxed 32 placings, and has a work of separation of 1.20 J/m² for this one", "Fe₂O₃ ends, before relaxing and in one cell of its face, in Fe, O₃ at 0.8 Å, Fe at 1.7 Å, Fe at 2.3 Å", "the potential has no spin, and was given Ga in place of Fe"], "other_endings": [], "bonding": "shortest distance across 2.67 Å (Cs–O, the film's atom first); contacts within 1.17 times their covalent radii and 0.7 Å of both atoms' shortest: Cs–O 13.9 per nm² at 2.67–2.92 Å", "magnetism": ["bulk Fe₂O₃ is antiferromagnetic, with 3.9 µB on Fe, which came lowest from 10 collinear starts in VASP's r²SCAN before it was relaxed, by 102 meV for each magnetic atom; longer and non-collinear orders weren't tried, and the real crystal's may differ", "in our DFT code's spheres, which differ from VASP's, its magnetic atoms nearest the interface have 3.0 µB on Fe, against 3.3 µB on Fe at the bare face; inside the slab they have 3.7 µB on Fe", "Fe₂O₃'s cells are counted as magnetic ones, and its slab's moments needn't cancel", "with spins started as in the bulk, the joined cell has −2.3 µB, and its parts 0.0"], "moments_of_the_structures_atoms_bohr_magnetons": [3.32, -0.02, -0.02, -0.02, -3.63, -3.76, 0.04, 0.04, 0.04, 3.68, 3.69, -0.0, -0.0, -0.0, -3.68, -3.69, 0.0, 0.0, 0.0, 3.69, 3.69, -0.0, -0.0, -0.0, -3.69, -3.69, 0.0, 0.0, 0.0, 3.69, 3.69, -0.0, -0.0, -0.0, -3.69, -3.69, 0.01, 0.01, 0.01, 3.68, 3.69, -0.01, 0.03, -0.01, -3.75, -3.65, -0.06, -0.09, -0.09, 3.05, 3.32, -0.02, -0.02, -0.02, -3.63, -3.76, 0.04, 0.04, 0.04, 3.68, 3.69, -0.0, -0.0, -0.0, -3.68, -3.69, 0.0, 0.0, 0.0, 3.69, 3.69, -0.0, -0.0, -0.0, -3.69, -3.69, 0.0, 0.0, 0.0, 3.69, 3.69, -0.0, -0.0, -0.0, -3.69, -3.69, -0.01, -0.01, -0.01, 3.68, 3.48, -0.01, -0.01, -0.01, -3.75, -3.65, -0.09, -0.06, -0.09, 3.38, 3.32, -0.02, -0.02, -0.02, -3.63, -3.76, 0.04, 0.04, 0.04, 3.68, 3.69, -0.0, -0.0, -0.0, -3.68, -3.69, 0.0, 0.0, 0.0, 3.69, 3.69, -0.0, -0.0, -0.0, -3.69, -3.69, 0.0, 0.0, 0.0, 3.69, 3.69, -0.0, -0.0, -0.0, -3.69, -3.69, -0.0, -0.0, -0.0, 3.68, 3.6, 0.03, -0.01, 0.03, -3.74, -3.65, -0.09, -0.09, -0.06, 3.47, 0.02, 0.0, 0.02, -0.01, -0.01, -0.0, 0.0], "structure": {"cell_A": [[0.0, 8.647, 0.0], [-7.489, -4.324, 0.0], [0.0, 0.0, 46.08]], "symbols": "Fe O O O Fe Fe O O O Fe Fe O O O Fe Fe O O O Fe Fe O O O Fe Fe O O O Fe Fe O O O Fe Fe O O O Fe Fe O O O Fe Fe O O O Fe Fe O O O Fe Fe O O O Fe Fe O O O Fe Fe O O O Fe Fe O O O Fe Fe O O O Fe Fe O O O Fe Fe O O O Fe Fe O O O Fe Fe O O O Fe Fe O O O Fe Fe O O O Fe Fe O O O Fe Fe O O O Fe Fe O O O Fe Fe O O O Fe Fe O O O Fe Fe O O O Fe Fe O O O Fe Fe O O O Fe Cs Cs Cs Cs Cs Cs Cs", "substrate_atoms": 150, "positions_from_the_learned_potential_A": [[-4.99, 0.0, 7.01], [-1.67, 2.76, 7.14], [-4.05, 1.5, 7.14], [-1.77, 0.06, 7.14], [-4.99, 2.88, 8.02], [-2.5, 1.44, 8.38], [-5.77, 1.54, 9.37], [-3.45, 2.88, 9.38], [-5.76, 4.22, 9.38], [-2.5, 4.32, 10.24], [-4.99, 2.88, 10.78], [-4.23, 1.33, 11.62], [-1.53, 0.0, 11.62], [-6.72, 3.0, 11.62], [-2.5, 1.44, 12.46], [-4.99, 0.0, 13.07], [-3.26, 0.11, 13.9], [-0.96, 1.44, 13.9], [-3.26, 2.77, 13.9], [-4.99, 2.88, 14.74], [-2.5, 1.44, 15.35], [-4.23, 4.21, 16.19], [-6.53, 2.88, 16.19], [-4.23, 1.55, 16.19], [-2.5, 4.32, 17.02], [-4.99, 2.88, 17.63], [-3.26, 3.0, 18.47], [-3.46, 0.0, 18.47], [-5.76, 1.33, 18.47], [-2.5, 1.44, 19.31], [-4.99, 0.0, 19.92], [-1.73, 2.77, 20.75], [-4.03, 1.44, 20.75], [-1.73, 0.11, 20.75], [-4.99, 2.88, 21.59], [-2.5, 1.44, 22.2], [-5.76, 1.55, 23.04], [-3.46, 2.88, 23.04], [-5.76, 4.21, 23.04], [-2.5, 4.32, 23.82], [-4.99, 2.88, 24.34], [-4.24, 1.37, 25.35], [-1.57, -0.04, 25.34], [-6.67, 3.0, 25.33], [-2.49, 1.43, 26.28], [-4.98, 0.01, 26.67], [-3.32, 0.12, 27.59], [-0.93, 1.36, 27.57], [-3.2, 2.81, 27.59], [-4.97, 2.88, 27.28], [-7.49, -4.32, 7.01], [-4.16, -1.56, 7.14], [-6.55, -2.82, 7.14], [-4.26, 4.39, 7.14], [-7.49, -1.44, 8.02], [-4.99, -2.88, 8.38], [-0.77, 1.54, 9.37], [-5.94, -1.44, 9.38], [-0.77, 4.22, 9.38], [-4.99, -0.0, 10.24], [-0.0, 2.88, 10.78], [-6.72, -3.0, 11.62], [-4.03, 4.32, 11.62], [-1.73, 3.0, 11.62], [-4.99, -2.88, 12.46], [-7.49, -4.32, 13.07], [-5.76, 4.44, 13.9], [-3.46, 5.76, 13.9], [-5.76, -1.55, 13.9], [-0.0, 2.88, 14.74], [-4.99, -2.88, 15.35], [-6.72, -0.11, 16.19], [-1.53, 2.88, 16.19], [-6.72, -2.77, 16.19], [-4.99, -0.0, 17.02], [-7.49, -1.44, 17.63], [-5.76, -1.33, 18.47], [-5.95, 4.32, 18.47], [-0.77, 1.33, 18.47], [-4.99, -2.88, 19.31], [-7.49, -4.32, 19.92], [-4.23, -1.55, 20.75], [-6.53, -2.88, 20.75], [-4.23, 4.44, 20.75], [-0.0, 2.88, 21.59], [-4.99, -2.88, 22.2], [-0.77, 1.55, 23.04], [-5.95, -1.44, 23.04], [-0.77, 4.21, 23.04], [-5.0, 0.01, 23.82], [-7.49, -1.44, 24.3], [-6.74, -2.89, 25.41], [-4.06, 4.27, 25.36], [-1.67, 2.97, 25.35], [-4.97, 5.75, 26.3], [-0.0, 8.62, 26.66], [-5.83, 4.44, 27.58], [-3.4, 5.68, 27.59], [-5.71, -1.5, 27.57], [-7.46, -1.5, 27.1], [-2.5, 4.32, 7.01], [-6.66, 2.76, 7.14], [-1.56, 5.82, 7.14], [-6.76, 0.06, 7.14], [-2.5, 7.21, 8.02], [-0.0, 5.76, 8.38], [-3.27, 5.87, 9.37], [-0.95, 7.2, 9.38], [-3.27, -0.1, 9.38], [-0.0, 8.65, 10.24], [-2.5, -1.44, 10.78], [-1.73, 5.65, 11.62], [-6.53, 0.0, 11.62], [-4.23, -1.33, 11.62], [-0.0, 5.76, 12.46], [-2.5, 4.32, 13.07], [-0.77, 4.44, 13.9], [-5.95, 1.44, 13.9], [-0.77, 7.09, 13.9], [-2.5, -1.44, 14.74], [-7.49, 1.44, 15.35], [-1.73, -0.11, 16.19], [-4.03, -1.44, 16.19], [-1.73, 5.88, 16.19], [-0.0, -0.0, 17.02], [-2.5, -1.44, 17.63], [-0.77, 7.32, 18.47], [-0.96, 4.32, 18.47], [-3.26, 5.65, 18.47], [-0.0, 5.76, 19.31], [-2.5, 4.32, 19.92], [-6.72, 2.77, 20.75], [-1.53, 5.76, 20.75], [-6.72, 0.11, 20.75], [-2.5, -1.44, 21.59], [-7.49, 1.44, 22.2], [-3.26, 5.88, 23.04], [-0.96, 7.21, 23.04], [-3.26, -0.11, 23.04], [-0.0, 8.64, 23.82], [-2.49, 7.2, 24.31], [-1.74, 5.69, 25.33], [-6.53, -0.04, 25.32], [-4.1, -1.36, 25.42], [-7.48, 1.43, 26.24], [-2.48, 4.31, 26.65], [-0.79, 4.4, 27.5], [-5.94, 1.39, 27.56], [-0.76, 7.12, 27.53], [-2.53, -1.44, 27.12], [-5.88, 2.5, 39.07], [-3.38, -1.84, 37.39], [-0.89, 2.49, 35.7], [-5.87, 2.49, 33.79], [-4.97, -2.77, 30.07], [-2.35, 1.43, 30.15], [-0.19, 5.67, 29.97]], "relaxed_positions_A": [[-4.99, 0.0, 7.01], [-1.67, 2.76, 7.14], [-4.05, 1.5, 7.14], [-1.77, 0.06, 7.14], [-4.99, 2.88, 8.02], [-2.5, 1.44, 8.38], [-5.77, 1.54, 9.37], [-3.45, 2.88, 9.38], [-5.76, 4.22, 9.38], [-2.5, 4.32, 10.24], [-4.99, 2.88, 10.78], [-4.23, 1.33, 11.62], [-1.53, 0.0, 11.62], [-6.72, 3.0, 11.62], [-2.5, 1.44, 12.46], [-4.99, 0.0, 13.07], [-3.26, 0.11, 13.9], [-0.96, 1.44, 13.9], [-3.26, 2.77, 13.9], [-4.99, 2.88, 14.74], [-2.5, 1.44, 15.35], [-4.23, 4.21, 16.19], [-6.53, 2.88, 16.19], [-4.23, 1.55, 16.19], [-2.5, 4.32, 17.02], [-4.99, 2.88, 17.63], [-3.26, 3.0, 18.47], [-3.46, 0.0, 18.47], [-5.76, 1.33, 18.47], [-2.5, 1.44, 19.31], [-4.99, 0.0, 19.92], [-1.73, 2.77, 20.75], [-4.03, 1.44, 20.75], [-1.73, 0.11, 20.75], [-4.99, 2.88, 21.59], [-2.5, 1.44, 22.2], [-5.76, 1.55, 23.04], [-3.46, 2.88, 23.04], [-5.76, 4.21, 23.04], [-2.49, 4.32, 23.9], [-4.99, 2.88, 24.48], [-4.23, 1.35, 25.37], [-1.6, -0.04, 25.4], [-6.71, 2.98, 25.37], [-2.52, 1.44, 26.31], [-5.0, 0.08, 26.8], [-3.32, 0.08, 27.67], [-0.9, 1.41, 27.56], [-3.21, 2.79, 27.76], [-5.0, 2.88, 28.03], [-7.49, -4.32, 7.01], [-4.16, -1.56, 7.14], [-6.55, -2.82, 7.14], [-4.26, 4.39, 7.14], [-7.49, -1.44, 8.02], [-4.99, -2.88, 8.38], [-0.77, 1.54, 9.37], [-5.94, -1.44, 9.38], [-0.77, 4.22, 9.38], [-4.99, -0.0, 10.24], [-0.0, 2.88, 10.78], [-6.72, -3.0, 11.62], [-4.03, 4.32, 11.62], [-1.73, 3.0, 11.62], [-4.99, -2.88, 12.46], [-7.49, -4.32, 13.07], [-5.76, 4.44, 13.9], [-3.46, 5.76, 13.9], [-5.76, -1.55, 13.9], [0.0, 2.88, 14.74], [-4.99, -2.88, 15.35], [-6.72, -0.11, 16.19], [-1.53, 2.88, 16.19], [-6.72, -2.77, 16.19], [-4.99, 0.0, 17.02], [-7.49, -1.44, 17.63], [-5.76, -1.33, 18.47], [-5.95, 4.32, 18.47], [-0.77, 1.33, 18.47], [-4.99, -2.88, 19.31], [-7.49, -4.32, 19.92], [-4.23, -1.55, 20.75], [-6.53, -2.88, 20.75], [-4.23, 4.44, 20.75], [0.0, 2.88, 21.59], [-4.99, -2.88, 22.2], [-0.77, 1.55, 23.04], [-5.95, -1.44, 23.04], [-0.77, 4.21, 23.04], [-5.0, -0.0, 23.9], [-7.49, -1.44, 24.41], [-6.69, -3.0, 25.36], [-4.05, 4.32, 25.37], [-1.75, 2.97, 25.36], [-4.98, 5.75, 26.31], [0.07, 8.62, 26.8], [-5.81, 4.48, 27.77], [-3.4, 5.74, 27.66], [-5.76, -1.48, 27.56], [-7.49, -1.43, 26.9], [-2.5, 4.32, 7.01], [-6.66, 2.76, 7.14], [-1.56, 5.82, 7.14], [-6.76, 0.06, 7.14], [-2.5, 7.21, 8.02], [-0.0, 5.76, 8.38], [-3.27, 5.87, 9.37], [-0.95, 7.2, 9.38], [-3.27, -0.1, 9.38], [-0.0, 8.65, 10.24], [-2.5, -1.44, 10.78], [-1.73, 5.65, 11.62], [-6.53, 0.0, 11.62], [-4.23, -1.33, 11.62], [0.0, 5.76, 12.46], [-2.5, 4.32, 13.07], [-0.77, 4.44, 13.9], [-5.95, 1.44, 13.9], [-0.77, 7.09, 13.9], [-2.5, -1.44, 14.74], [-7.49, 1.44, 15.35], [-1.73, -0.11, 16.19], [-4.03, -1.44, 16.19], [-1.73, 5.88, 16.19], [0.0, 0.0, 17.02], [-2.5, -1.44, 17.63], [-0.77, 7.32, 18.47], [-0.96, 4.32, 18.47], [-3.26, 5.65, 18.47], [0.0, 5.76, 19.31], [-2.5, 4.32, 19.92], [-6.72, 2.77, 20.75], [-1.53, 5.76, 20.75], [-6.72, 0.11, 20.75], [-2.5, -1.44, 21.59], [-7.49, 1.44, 22.2], [-3.26, 5.88, 23.04], [-0.96, 7.21, 23.04], [-3.26, -0.11, 23.04], [0.0, 8.66, 23.9], [-2.5, 7.21, 24.36], [-1.73, 5.73, 25.39], [-6.54, 0.03, 25.37], [-4.17, -1.36, 25.39], [-7.48, 1.47, 26.31], [-2.56, 4.28, 26.79], [-0.83, 4.41, 27.57], [-5.96, 1.38, 27.77], [-0.77, 7.16, 27.67], [-2.49, -1.44, 27.0], [-5.15, 2.84, 38.66], [-2.65, -1.5, 36.98], [-0.15, 2.83, 35.29], [-5.14, 2.82, 33.38], [-4.95, -2.44, 29.95], [-2.13, 1.22, 29.93], [-0.4, 5.56, 29.94]], "largest_force_eV_per_A": 0.073}, "notes_on_the_results": {"warnings": ["The slab of Fe₂O₃ carries a field, by which its levels are put 0.15 eV lower at the interface than in its middle. The values are less sure for that.", "The joined cell has rearranged, moving an atom of Fe in Fe₂O₃ by 1.5 Å and an atom of Cs in Cs by 3.7 Å, and another search could end elsewhere."]}, "run_times": ["structure search with the learned potential PET-MAD and D3 (157 atoms): 367 s on 16 vCPUs (AMD EPYC).", "r²SCAN+rVV10 potentials and edges of a bulk crystal in our DFT code (10 atoms): 8 s on 16 vCPUs (AMD EPYC).", "HSE06 band edges of a bulk crystal in our DFT code (10 atoms): 16 s on 16 vCPUs (AMD EPYC).", "r²SCAN+rVV10 relaxation of a slab in our DFT code, 4 runs (150 to 157 atoms): 766 to 3,910 s each on 16 vCPUs (AMD EPYC).", "r²SCAN+rVV10 single point of a slab in our DFT code, 2 runs (150 to 157 atoms): 347 to 1,183 s each on 60 vCPUs (AMD EPYC).", "r²SCAN+rVV10 relaxation of a slab in our DFT code (7 atoms): 28 s on 16 vCPUs (AMD EPYC).", "r²SCAN+rVV10 single point of a slab in our DFT code (7 atoms): 19 s on 16 vCPUs (AMD EPYC)."]}